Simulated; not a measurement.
{"series": "The size of Be on a site of Ga in crystals with a gap, at the charge -1", "what_changes": "the host", "about": "These values are gathered from the members' own records, and the series may have further members that aren't given here. A pair of members is compared in the methods that have both. The methods disagree on it if two put it in opposite orders, each by more than any stated margin, and it's otherwise too close to tell if one is within that margin. Signs are counted likewise. A percentage is null where the mean size is within the margin. Agreement between methods doesn't show that they're right.", "quantities": [{"quantity": "the relaxation volume with the Fermi level tied to the valence band's edge, in Å³", "methods_and_checks": ["Plane-wave PAW DFT, from supercells' stresses, with each method on its own lattice. Against measurements, and as a share of their mean size, HSE06 missed the volumes of 12 dopants in Si, Ge, GaAs and diamond by 20% on average, the pressure shifts of 16 levels in Si, Ge, GaAs and InP by 19%, and the traceless dipoles of 6 defects in Si and diamond by 26%, with every clear sign right. Most of those levels' shifts are largely the band's own. No other host was checked, and so no oxide or nitride."], "members": [{"member": "In0.5Ga0.5As ordered in (001) planes", "HSE06": -14.5, "DD-r²SCAN": -13.6, "r²SCAN": -14.1}, {"member": "wurtzite GaN", "HSE06": -6.9, "DD-r²SCAN": -6.6, "r²SCAN": -7.1}, {"member": "zinc-blende GaAs", "HSE06": -13.3, "DD-r²SCAN": -12.4, "r²SCAN": -12.8}, {"member": "zinc-blende GaP", "HSE06": -11.9, "DD-r²SCAN": -10.9, "r²SCAN": -11.3}, {"member": "zinc-blende GaSb", "HSE06": -16.6, "DD-r²SCAN": -15.7, "r²SCAN": -16.1}, {"member": "β-Ga2O3", "HSE06": -7.1, "DD-r²SCAN": -6.8, "r²SCAN": -6.9}], "agreement": {"margin": 0.7, "all methods": {"on_each_member's_sign": {"agree": 6, "disagree": 0}, "on_each_pair's_order": {"agree": 14, "disagree": 0, "too_close_to_tell": 1}}, "DD-r²SCAN against HSE06": {"on_each_member's_sign": {"agree": 6, "disagree": 0}, "on_each_pair's_order": {"agree": 14, "disagree": 0, "too_close_to_tell": 1}, "mean_difference": 0.717, "mean_absolute_difference_as_percent_of_the_mean_size": 6.1, "mean_absolute_difference_in_changes_between_members_as_percent_of_their_mean_size": 7.4}, "r²SCAN against HSE06": {"on_each_member's_sign": {"agree": 6, "disagree": 0}, "on_each_pair's_order": {"agree": 14, "disagree": 0, "too_close_to_tell": 1}, "mean_difference": 0.333, "mean_absolute_difference_as_percent_of_the_mean_size": 3.4, "mean_absolute_difference_in_changes_between_members_as_percent_of_their_mean_size": 6.9}}}]}